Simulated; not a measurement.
{"formula": "Y8CoAl3", "space_group": "P6_3mc", "property": "magnetic ground state among collinear orders", "method": {"name": "r²SCAN", "program": "dft", "known_error": "On insulators without a U in our tests, it told rightly whether a magnet has a net moment or is an antiferromagnet in 124 of 135, missed measured ordered moments by 0.4 μB on average, and gave an order to 9 of 22 that really have none. Its competing phases and elements may have used any of our builds. Put on one zero, their energies agreed within 0.13 meV per atom in nine of ten, but about one magnetic run in fifty ended in another state."}, "notes": ["The moments are spins alone, and a site's is that within a sphere whose radius is about 0.4 of its atom's shortest bond.", "A label such as Y2 counts that element's sites, in the structure's order."], "caution": "Some of these results are doubtful; see the notes after them.", "structure": {"cell": {"a": 10.243, "c": 6.896}, "sites": [["Y", "2a", 0, 0, 0], ["Y", "2b", "1/3", "2/3", 0.1039], ["Y", "6c", 0.1743, 0.8257, 0.7758], ["Y", "6c", 0.4668, 0.5332, 0.4853], ["Co", "2b", "1/3", "2/3", 0.7093], ["Al", "6c", 0.1635, 0.8365, 0.2425]], "relaxed_in": "r²SCAN", "starting_structure": "a guess, made by putting other elements into another crystal's structure, and relaxing or resizing it with learned potentials"}, "values": {"magnetic_order": "antiferromagnetic", "kind_of_order_is_decided_in_this_method": true, "net_moment_μB_per_formula_unit": 0.0, "site_moments_μB": {"Y2": [0.06, -0.06], "Y3": [0.06, -0.06], "Y4": [0.06, -0.06], "Co": [1.12, -1.12]}, "list_of_orders": [{"order": "the ground state's order (spins opposed in half of the Co–Co pairs at 6.85 Å)", "energy_meV_per_magnetic_atom": -8.8}, {"order": "spins opposed in all of the Co–Co pairs at 6.85 Å", "energy_meV_per_magnetic_atom": -2.4}, {"order": "spins opposed in 2/3 of the Co–Co pairs at 6.85 Å", "energy_meV_per_magnetic_atom": -1.1}, {"order": "parallel spins on Co", "energy_meV_per_magnetic_atom": 0}]}, "ground_state": {"method": "r²SCAN", "program": "dft", "energy_above_hull_meV_per_atom": 0}, "notes_on_the_results": {"notes": ["By their coarse meshes of k-points, the list's energies can be several meV off.", "Spins are opposed in half of the Co–Co pairs at 6.85 Å and in all at 6.90 Å. The spins form (001) layers 3.4 Å apart, two up and two down.", "This is the lowest state found from six collinear starts. The list's distances and energies, per Co, are from rougher runs with fewer k-points, on the structure relaxed from parallel spins. With the full k-points, and relaxed only where that promised a gain, this state lies 8.6 meV per Co below the state whose large Co spins are parallel. Relaxing this order promised next to no gain, so its structure is the one to which the parallel start relaxed. The list leaves out further states, from +0.9 up.", "Calculated moments can open a gap as narrow as this crystal's in one that is really a metal, as r²SCAN's do in TaSe₂, though a real gap may also be wider."]}}